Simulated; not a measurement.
{"property": "local vibrational modes of a defect", "host": "zinc-blende AlAs", "formula": "AlAs", "defect": "O on a site of As paired with O on a site of As", "symbol": "O_As–O_As", "charge": "+2", "space_group_of_the_host": "F-43m", "series": ["Local modes of O on a site of As paired with another defect, in zinc-blende AlAs", "Local modes of O_As–O_As in zinc-blende AlAs, by charge", "Local modes of O_As–O_As(+2) across hosts"], "method": "Every value is calculated by DFT, and not measured, in the plane-wave PAW program VASP 6.6.1, and is in the meta-GGA r²SCAN unless it's under another method's name. The cell has 64 sites, on the lattice of r²SCAN in our DFT code, with a shifted 2×2×2 k-mesh, a cutoff of 500 eV and the PAW files Al, As_GW and O_GW_new. Its charge has a uniform background, and its forces no correction for that. Each run began with a rough one in PBEsol, from neutral atoms, whose mismatch in charge can set off a BRMIX warning there. The form and spin that it starts from were the lowest at this charge in HSE06, in a search of many sites, shapes and spins in our DFT code, on an earlier build, in which this charge is stable for some Fermi levels. That leaves out states whose carrier spreads into the host's bands. Such a search misses a lower form in about 4% of cases. r²SCAN relaxed that start, and moved each light atom (O#2 and O#1) by ±0.02 Å along three axes. The other force constants began as the perfect supercell's in r²SCAN, with guessed springs for new bonds. Those that a local mode needs were then calculated, by further moves along it, until at least 95% of it lay along calculated moves. That analysis is by our own code. To compare methods, r²SCAN, the screened hybrid HSE06 and the GGAs PBEsol and RPBE were each set to relax the defect in a cell of 64 sites with one k-point, and to move it there along the highest of those modes, up to three (only the highest of a degenerate set), allowing for a small change in their shape. All keep that one lattice. Each method's own would change its values. There is no dispersion term, spin–orbit coupling, temperature or zero-point expansion of the lattice.", "lab_check": "For modes of heavier atoms, r²SCAN passed a check against 45 measured lines in semiconductors, with none in an oxide. It found no mode for one. Its harmonic values of the rest were 2.0% off on average and 9% at worst, and its changes between defects in one host were 8% off, with the right sign in 269 of the 270 that were over 3%. HSE06 was about 2% off, and PBEsol and RPBE 3 to 4% too low. Over both H and heavier atoms, 45 isotope shifts were 4.6% off. Most of the measured lines were read in abstracts, reviews and tables, and no mode in a gap of the host's bands was among them.", "known_error": "No larger cell was tried in this host. In silicon, a cell of this size with this k-mesh mostly gave wavenumbers up to 3% lower than one of 216 sites, and another structure for H beside Pt or Ag. Harder PAW files at 950 eV changed 115 defects' modes by 0.5% on average and 7% at most. Moving every atom changed three defects' by at most 0.2%. A mode near a band's edge can count as local in one cell and not in another, and one can be missed if it's weakly localised, above all in a gap, or if it lies mostly on a displaced neighbour. Under 1,000 cm⁻¹ HSE06's values, which come from its forces, are now and then rough. ", "definitions": "A local mode here lies outside the perfect crystal's phonon bands (over 1% above their top, or in a gap and 2.5% clear of them), and has at least 30% of its kinetic energy on the light atoms and their neighbours. The defect's other atoms may have modes of their own, which are given apart, and only where they were calculated and lie over 2% above the bands. The point group is that of the atoms within about 3 Å of the defect, to 0.05 Å. Modes that it makes degenerate are given as one, at their mean, since the cell's shape and its k-points can split them, and can lower the point group too. Wavenumbers are harmonic unless they're called anharmonic, and are for each element's commonest isotope. Whether a mode shows in infrared absorption or Raman scattering isn't calculated. A light atom's force constants and own wavenumbers are with every other atom held, along its three principal axes, and aren't lines of a spectrum. Its quartiles are those of the wavenumbers among which its kinetic energy along that axis is shared once all atoms move. Inside the host's bands these are rough, since they rest mostly on the perfect crystal's force constants, and are no sharp lines. A small v is a vacancy.", "notes": ["It may have further local modes, whose calculation didn't settle."], "structure_in_r²SCAN": {"shape": "One O lies 0.68 Å from a 4-fold site of As, with 3 Al at 1.90 to 1.94 Å. One O lies 0.68 Å from a 4-fold site of As, with 3 Al at 1.90 to 1.94 Å. Those two atoms are 2.95 Å apart.", "point_group": "C2v", "atoms_Å": {"O#1": "0.000 0.000 0.000", "O#2": "2.087 -2.091 -0.001", "Al#3": "1.044 -1.045 1.198", "Al#4": "3.556 -1.205 -0.903", "Al#5": "1.202 -3.559 -0.903", "Al#6": "0.883 1.469 -0.903", "Al#7": "-1.470 -0.884 -0.903", "Al#8": "3.861 1.774 -3.816", "Al#9": "-1.776 -3.863 -3.816", "Al#10": "4.221 -4.223 2.159", "As#11": "-0.328 -2.416 -2.420"}, "largest_force_left_eV/Å": 0.008}, "electrons_in_r²SCAN": {"net_spin_μB": 0, "least_gap_within_one_spin_at_the_k_point_eV": 1.78, "energies_of_other_net_spins_above_it_unrelaxed_with_64_sites_and_one_k_point_eV": {"2 μB": 1.8}}, "top_of_the_host's_phonon_bands_in_r²SCAN": "404 cm⁻¹, from the force constants of a perfect cell of 216 sites. Those lack the long-range field of the longest longitudinal optical waves, which may lie higher, or in a gap. Without that field a gap among the optical bands can also close, and a mode in it then isn't listed.", "local_modes": [{"r²SCAN_wavenumber_cm⁻¹": 504, "degeneracy": 1, "lies": "25% above the host's phonon bands", "motion": "It's shared by O#1 and O#2.", "shares_of_its_kinetic_energy": {"O#1": 0.39, "O#2": 0.39, "Al#3": 0.09, "Al#4": 0.02, "Al#5": 0.02, "Al#6": 0.02, "Al#7": 0.02}, "moves_for_a_longest_of_1": {"O#1": "-0.49 0.50 -0.71", "O#2": "0.49 -0.50 -0.71", "Al#3": "0.00 0.00 0.38", "Al#4": "-0.10 0.05 0.14", "Al#5": "-0.05 0.10 0.14", "Al#6": "0.05 -0.10 0.14", "Al#7": "0.10 -0.05 0.14"}, "changes_of_bonds_with_those_moves": {"O#2–Al#3": 1.22, "O#2–Al#5": -0.6, "O#2–Al#4": -0.6, "O#1–Al#3": 1.23, "O#1–Al#6": -0.61, "O#1–Al#7": -0.59}, "direction_of_O#1's_move": "10° from a ⟨111⟩ direction", "isotopes_in_r²SCAN": [{"change": "¹⁸O in place of ¹⁶O at O#2 and O#1", "wavenumber_cm⁻¹": 482, "shift_cm⁻¹": -22.1}], "by_method_with_64_sites_and_one_k_point_cm⁻¹": {"r²SCAN": 504, "HSE06": 505, "PBEsol": 497, "RPBE": 488}, "methods'_range_as_%_of_their_mean": 3.5}, {"r²SCAN_wavenumber_cm⁻¹": 472, "degeneracy": 1, "lies": "17% above the host's phonon bands", "motion": "It's shared by O#1 and O#2.", "shares_of_its_kinetic_energy": {"O#2": 0.34, "O#1": 0.33, "Al#3": 0.23, "Al#4": 0.02, "Al#7": 0.02}, "moves_for_a_longest_of_1": {"O#1": "0.34 -0.70 0.61", "O#2": "0.35 -0.70 -0.62", "Al#3": "-0.38 0.52 0.00", "Al#4": "0.00 0.21 0.03", "Al#5": "-0.11 0.05 0.05", "Al#6": "-0.11 0.05 -0.05", "Al#7": "0.01 0.21 -0.03"}, "changes_of_bonds_with_those_moves": {"O#2–Al#3": 1.46, "O#2–Al#5": -0.67, "O#2–Al#4": -0.15, "O#1–Al#3": -1.45, "O#1–Al#6": 0.67, "O#1–Al#7": 0.14}, "direction_of_O#2's_move": "15° from a ⟨111⟩ direction", "isotopes_in_r²SCAN": [{"change": "¹⁸O in place of ¹⁶O at O#2 and O#1", "wavenumber_cm⁻¹": 455, "shift_cm⁻¹": -17.1}], "by_method_with_64_sites_and_one_k_point_cm⁻¹": {"r²SCAN": 474, "HSE06": 475, "PBEsol": 471, "RPBE": 458}, "methods'_range_as_%_of_their_mean": 3.6}, {"r²SCAN_wavenumber_cm⁻¹": 471, "degeneracy": 1, "lies": "17% above the host's phonon bands", "motion": "It's shared by O#1 and O#2.", "shares_of_its_kinetic_energy": {"O#2": 0.35, "O#1": 0.35, "Al#3": 0.1, "Al#5": 0.04, "Al#6": 0.04, "Al#4": 0.02}, "moves_for_a_longest_of_1": {"O#1": "-0.81 -0.55 -0.15", "O#2": "-0.82 -0.56 0.15", "Al#3": "0.38 0.15 0.00", "Al#4": "0.11 0.14 -0.04", "Al#5": "0.23 0.10 0.02", "Al#6": "0.23 0.10 -0.02", "Al#7": "0.10 0.14 0.03", "Al#8": "-0.06 -0.05 0.02", "Al#9": "-0.06 -0.06 -0.02"}, "changes_of_bonds_with_those_moves": {"O#2–Al#3": -0.36, "O#2–Al#5": -0.91, "O#2–Al#4": 1.11, "O#1–Al#3": 0.36, "O#1–Al#6": 0.91, "O#1–Al#7": -1.09}, "direction_of_O#2's_move": "14° from a ⟨110⟩ direction", "isotopes_in_r²SCAN": [{"change": "¹⁸O in place of ¹⁶O at O#2 and O#1", "wavenumber_cm⁻¹": 453, "shift_cm⁻¹": -18.2}], "by_method_with_64_sites_and_one_k_point_cm⁻¹": {"r²SCAN": 471, "HSE06": 476, "PBEsol": 468, "RPBE": 464}, "methods'_range_as_%_of_their_mean": 2.5}, {"r²SCAN_wavenumber_cm⁻¹": 439, "degeneracy": 1, "lies": "9% above the host's phonon bands", "motion": "It's shared by O#1 and O#2.", "shares_of_its_kinetic_energy": {"O#1": 0.37, "O#2": 0.37, "Al#6": 0.04, "Al#4": 0.04, "Al#5": 0.04, "Al#7": 0.04}, "moves_for_a_longest_of_1": {"O#1": "-0.72 -0.70 0.01", "O#2": "0.71 0.70 0.00", "Al#4": "-0.22 -0.13 0.00", "Al#5": "-0.14 -0.21 0.00", "Al#6": "0.15 0.22 -0.01", "Al#7": "0.21 0.13 0.00", "Al#10": "-0.09 -0.09 0.00"}, "changes_of_bonds_with_those_moves": {"O#2–Al#5": 1.08, "O#2–Al#4": -1.08, "O#1–Al#6": 1.09, "O#1–Al#7": -1.08}, "direction_of_O#1's_move": "1° from a ⟨110⟩ direction", "isotopes_in_r²SCAN": [{"change": "¹⁸O in place of ¹⁶O at O#2 and O#1", "wavenumber_cm⁻¹": 422, "shift_cm⁻¹": -16.6}]}, {"r²SCAN_wavenumber_cm⁻¹": 418, "degeneracy": 1, "lies": "3% above the host's phonon bands, but so near them that the longest longitudinal optical waves, which the cell lacks, may reach it", "shares_of_its_kinetic_energy": {"Al#10": 0.12, "O#2": 0.09, "O#1": 0.07, "Al#6": 0.07, "Al#7": 0.07, "Al#5": 0.06, "Al#4": 0.06, "Al#3": 0.05, "Al#8": 0.03, "Al#9": 0.03}, "moves_for_a_longest_of_1": {"O#1": "0.47 -0.48 -0.58", "O#2": "-0.47 0.49 -0.73", "Al#3": "0.04 -0.04 0.57", "Al#4": "0.48 -0.28 0.29", "Al#5": "0.29 -0.49 0.29", "Al#6": "-0.26 0.56 0.22", "Al#7": "-0.56 0.26 0.21", "Al#8": "0.28 0.30 -0.14", "Al#9": "-0.28 -0.27 -0.14", "Al#10": "0.35 -0.33 -0.74", "As#11": "0.05 0.05 -0.04"}, "changes_of_bonds_with_those_moves": {"O#2–Al#3": 0.25, "O#2–Al#4": -0.1, "O#1–Al#3": 0.25}, "isotopes_in_r²SCAN": [{"change": "¹⁸O in place of ¹⁶O at O#2 and O#1", "wavenumber_cm⁻¹": 416, "shift_cm⁻¹": -2.1}]}, {"r²SCAN_wavenumber_cm⁻¹": 310, "degeneracy": 1, "lies": "in the gap between the host's phonon bands, from 217 to 329 cm⁻¹", "shares_of_its_kinetic_energy": {"O#1": 0.16, "O#2": 0.16, "Al#9": 0.07, "Al#8": 0.07, "Al#7": 0.06, "Al#6": 0.06, "Al#3": 0.06, "Al#5": 0.05, "Al#4": 0.05, "As#11": 0.02}, "moves_for_a_longest_of_1": {"O#1": "-0.58 0.59 0.56", "O#2": "0.60 -0.58 0.56", "Al#3": "0.03 0.00 -0.46", "Al#4": "0.35 -0.16 0.22", "Al#5": "0.18 -0.36 0.19", "Al#6": "-0.20 0.35 0.23", "Al#7": "-0.38 0.22 0.17", "Al#8": "0.26 0.27 -0.33", "Al#9": "-0.26 -0.26 -0.35", "As#11": "0.04 0.02 -0.16"}, "changes_of_bonds_with_those_moves": {"O#2–Al#5": 0.2, "O#2–Al#4": 0.16, "O#1–Al#6": 0.14, "O#1–Al#7": 0.2}, "isotopes_in_r²SCAN": [{"change": "¹⁸O in place of ¹⁶O at O#2 and O#1", "wavenumber_cm⁻¹": 303, "shift_cm⁻¹": -7.1}]}, {"r²SCAN_wavenumber_cm⁻¹": 270, "degeneracy": 1, "lies": "in the gap between the host's phonon bands, from 217 to 329 cm⁻¹", "shares_of_its_kinetic_energy": {"O#2": 0.23, "O#1": 0.22, "As#11": 0.08, "Al#4": 0.08, "Al#5": 0.07, "Al#6": 0.07, "Al#7": 0.07}, "moves_for_a_longest_of_1": {"O#1": "-0.39 0.38 0.80", "O#2": "-0.39 0.40 -0.83", "Al#3": "0.12 -0.13 -0.01", "Al#4": "0.12 0.13 -0.40", "Al#5": "-0.11 -0.10 -0.41", "Al#6": "-0.10 -0.12 0.41", "Al#7": "0.11 0.10 0.40", "Al#10": "-0.03 0.03 -0.03", "As#11": "0.19 -0.19 0.00"}, "direction_of_O#2's_move": "21° from a ⟨111⟩ direction", "isotopes_in_r²SCAN": [{"change": "¹⁸O in place of ¹⁶O at O#2 and O#1", "wavenumber_cm⁻¹": 263, "shift_cm⁻¹": -7.2}]}, {"r²SCAN_wavenumber_cm⁻¹": 248, "degeneracy": 1, "lies": "in the gap between the host's phonon bands, from 217 to 329 cm⁻¹", "shares_of_its_kinetic_energy": {"Al#7": 0.13, "Al#4": 0.12, "Al#6": 0.12, "Al#5": 0.12, "O#1": 0.06, "O#2": 0.05, "As#11": 0.02}, "moves_for_a_longest_of_1": {"O#1": "0.60 0.64 0.04", "O#2": "-0.60 -0.57 -0.01", "Al#3": "0.04 0.05 0.03", "Al#4": "-0.72 -0.64 0.12", "Al#5": "-0.64 -0.71 -0.14", "Al#6": "0.62 0.73 -0.16", "Al#7": "0.75 0.64 0.18", "As#11": "0.17 -0.18 -0.03"}, "changes_of_bonds_with_those_moves": {"O#2–Al#5": 0.19, "O#2–Al#4": -0.19, "O#1–Al#6": 0.17, "O#1–Al#7": -0.18}, "isotopes_in_r²SCAN": [{"change": "¹⁸O in place of ¹⁶O at O#2 and O#1", "wavenumber_cm⁻¹": 246, "shift_cm⁻¹": -1.8}]}, {"r²SCAN_wavenumber_cm⁻¹": 239, "degeneracy": 1, "lies": "in the gap between the host's phonon bands, from 217 to 329 cm⁻¹", "shares_of_its_kinetic_energy": {"Al#3": 0.27, "O#1": 0.07, "O#2": 0.07, "As#11": 0.04, "Al#6": 0.03, "Al#5": 0.03, "Al#7": 0.03, "Al#4": 0.03}, "moves_for_a_longest_of_1": {"O#1": "0.03 -0.04 0.67", "O#2": "-0.06 0.08 0.65", "Al#3": "-0.01 0.00 1.00", "Al#4": "-0.22 0.00 0.25", "Al#5": "0.03 0.24 0.25", "Al#6": "-0.04 -0.24 0.26", "Al#7": "0.22 0.03 0.25", "Al#8": "0.10 0.11 -0.10", "Al#9": "-0.10 -0.10 -0.10", "Al#10": "0.04 -0.04 0.06", "As#11": "-0.09 -0.10 -0.17"}, "changes_of_bonds_with_those_moves": {"O#2–Al#3": 0.15, "O#1–Al#3": 0.16}, "isotopes_in_r²SCAN": [{"change": "¹⁸O in place of ¹⁶O at O#2 and O#1", "wavenumber_cm⁻¹": 237, "shift_cm⁻¹": -2.1}]}, {"r²SCAN_wavenumber_cm⁻¹": 235, "degeneracy": 1, "lies": "in the gap between the host's phonon bands, from 217 to 329 cm⁻¹", "shares_of_its_kinetic_energy": {"Al#3": 0.19, "Al#5": 0.06, "Al#4": 0.06, "O#2": 0.06, "O#1": 0.05, "Al#7": 0.05, "Al#6": 0.05, "As#11": 0.03}, "moves_for_a_longest_of_1": {"O#1": "-0.49 -0.48 0.00", "O#2": "-0.51 -0.51 0.00", "Al#3": "-0.71 -0.70 0.00", "Al#4": "-0.45 -0.32 0.12", "Al#5": "-0.31 -0.46 -0.12", "Al#6": "-0.28 -0.41 0.13", "Al#7": "-0.43 -0.28 -0.12", "Al#8": "0.12 0.12 -0.14", "Al#9": "0.13 0.13 0.14", "As#11": "0.08 0.07 0.20"}, "isotopes_in_r²SCAN": [{"change": "¹⁸O in place of ¹⁶O at O#2 and O#1", "wavenumber_cm⁻¹": 233, "shift_cm⁻¹": -1.7}]}], "light_atoms_in_r²SCAN": [{"atom": "O#2", "neighbours_Å": {"Al#3": 1.902, "Al#5": 1.938, "Al#4": 1.938}, "principal_axes": [{"axis": "0.49 -0.50 -0.72", "force_constant_eV/Å²": 11.4, "own_wavenumber_cm⁻¹": 441, "quartiles_cm⁻¹": [410, 470, 500]}, {"axis": "0.71 0.70 -0.01", "force_constant_eV/Å²": 10.0, "own_wavenumber_cm⁻¹": 413, "quartiles_cm⁻¹": [410, 440, 470]}, {"axis": "0.51 -0.51 0.70", "force_constant_eV/Å²": 6.14, "own_wavenumber_cm⁻¹": 323, "quartiles_cm⁻¹": [270, 310, 400]}]}, {"atom": "O#1", "neighbours_Å": {"Al#3": 1.901, "Al#6": 1.938, "Al#7": 1.939}, "principal_axes": [{"axis": "0.48 -0.51 0.71", "force_constant_eV/Å²": 11.4, "own_wavenumber_cm⁻¹": 441, "quartiles_cm⁻¹": [410, 470, 500]}, {"axis": "0.72 0.69 0.01", "force_constant_eV/Å²": 10.0, "own_wavenumber_cm⁻¹": 413, "quartiles_cm⁻¹": [390, 440, 470]}, {"axis": "-0.50 0.51 0.70", "force_constant_eV/Å²": 6.15, "own_wavenumber_cm⁻¹": 323, "quartiles_cm⁻¹": [270, 310, 400]}]}], "bonds_by_method_with_64_sites_and_one_k_point_Å": {"mean from O#2 to Al#3, Al#5 and Al#4": {"r²SCAN": 1.925, "HSE06": 1.922, "PBEsol": 1.921, "RPBE": 1.935}, "mean from O#1 to Al#3, Al#6 and Al#7": {"r²SCAN": 1.925, "HSE06": 1.922, "PBEsol": 1.921, "RPBE": 1.935}}, "host_crystal": {"primitive_cell_Å": ["2.8394 -2.8394 0.0000", "-2.8394 0.0000 -2.8393", "2.8394 2.8394 0.0000"], "supercell_matrices": {"64 sites": [[-2, -4, -2], [-2, 0, 2], [-2, 0, -2]]}}, "run_times": ["r²SCAN relaxation, force constants and local modes, in VASP, in the small cell, on a 2×2×2 k-mesh (64 atoms): 8,711 s on 32 vCPUs (AMD EPYC).", "r²SCAN relaxation and displacements, in VASP, in the small cell (64 atoms): 596 s on 16 vCPUs (AMD EPYC).", "HSE06 relaxation and displacements, in VASP, in the small cell (64 atoms): 791 s on 32 vCPUs (AMD EPYC).", "PBEsol relaxation and displacements, in VASP, in the small cell (64 atoms): 209 s on 16 vCPUs (AMD EPYC).", "RPBE relaxation and displacements, in VASP, in the small cell (64 atoms): 195 s on 16 vCPUs (AMD EPYC).", "r²SCAN single point at another spin, in VASP, in the small cell (64 atoms): 115 s on 16 vCPUs (Intel Xeon)."]}